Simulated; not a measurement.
{"formula": "Ra2PdO4", "space_group": "I4/mmm", "property": "plasma frequency and Fermi velocity", "method": {"name": "r²SCAN", "program": "The DFT code and BoltzTraP2 26.3.1", "known_error": "In our tests on 28 metals, its plasma frequencies missed the measured ones by 13% in the median and were mostly too high, most of all in the magnets Fe and FeSn, at 1.7 and 2.6 times the measured."}, "notes": ["BoltzTraP2 interpolated the bands from 525 irreducible k-points. The sums over the Fermi surface are at 300 K, without spin–orbit coupling. The plasma frequency is Drude's, unscreened. All electrons are taken to have one mean free path λ, which isn't calculated. Correlations that make electrons heavier are left out.", "The remaining notes are on the crystal's structure and ground state.", "Nearly all the compounds of Ra from which the hull is built are copies of like elements' compounds, so a missing competing phase is likelier than usual."], "structure": {"cell": {"a": 4.139, "c": 13.577}, "sites": [["Ra", "4e", 0, 0, 0.358], ["Pd", "2a", 0, 0, 0], ["O", "4c", 0, 0.5, 0], ["O", "4e", 0, 0, 0.1494]], "relaxed_in": "r²SCAN", "starting_structure": "a guess, made by putting other elements into another crystal's structure, with its cell estimated from like compounds, by learned potentials and a fit to DFT's volumes"}, "values": {"plasma_frequency_eV": 3.55, "rms_fermi_velocity_1e5_m_per_s": 3.96, "resistivity_times_mean_free_path_1e-16_ohm_m2": 19.0, "lowest_plasma_frequency_eV": 0.58, "highest_plasma_frequency_eV": 4.33, "resistivity_times_mean_free_path_along_best_axis_1e-16_ohm_m2": 13.0, "resistivity_times_mean_free_path_along_worst_axis_1e-16_ohm_m2": 234}, "ground_state": {"method": "r²SCAN", "program": "dft", "energy_above_hull_meV_per_atom": 30, "magnetic_order": "none"}, "notes_on_the_results": {"notes": ["The plasma frequency is 4.33 eV in the ab plane and 0.58 along c, with a root mean square of 3.55. On their own k-mesh, these sums have 0.51 states per eV and atom at the Fermi level.", "The resistivity times λ is 13.0 × 10⁻¹⁶ Ω m² in the ab plane and 234 along c, with a harmonic mean of 19.0."]}, "run_times": {"this_property": ["r²SCAN single point with band energies, 2 runs (7 atoms, 400 k-points): 26 s (bands at 87 k-points) and 46 s (bands at 161 k-points) on 4 vCPUs.", "r²SCAN single point with band energies, 3 runs (7 atoms, 400 k-points): from 13 s (bands at 525 k-points) to 16 s (bands at 320 k-points) on 16 vCPUs (Intel Xeon), summing to 43 s.", "BoltzTraP2, band interpolation and Boltzmann transport, 3 runs (7 atoms, 4 bands): from 5 s (87 irreducible k-points) to 6 s (161 irreducible k-points) on 4 vCPUs (AMD EPYC), summing to 16 s.", "Together these used 17 vCPU-minutes."]}}